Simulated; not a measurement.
{"material": "P2₁/m MoTe₂(001) on P2₁/m V₂O₅(001)", "family": "metals on semiconductors and insulators", "design": {"substrate": "V2O5", "film": "MoTe2 P2_1/m", "fit": 1}, "method": "One abrupt interface between two stoichiometric slabs in vacuum, at 0 K, with the film strained to the substrate. Indices are on the axes of each space group's standard setting. Each crystal was relaxed beforehand in r²SCAN+rVV10 in VASP. The learned potential PET-MAD ranked its faces and endings, and with D3 chose the arrangement, and but for magnetic metals and some other magnets set the film's thinning and inner displacements and each slab's far face, which DFT holds as they are. r²SCAN+rVV10 in our DFT code (PAW, 480 eV, dipole correction) relaxed up to 6 Å on each side of the interface, and the same atoms of each slab alone, for up to three pairs of endings. The values are those of the pair with the highest work of separation less the cost of its two cuts, which is the potential's less what the bare slabs gain in DFT. Band edges are those of the unstrained bulk crystals in HSE06, plus any spin–orbit shift from r²SCAN in VASP, lined up by the atoms' potentials in each slab's middle, and followed to the interface along any field there.", "check_against_measurements": {"summary": "The barriers were compared with published measurements on 249 pairs, whatever face was measured and with a pair's two barriers related by its measured gap, and were 0.45 eV off for electrons and 0.53 for holes (root mean square), with the largest misses on wide gaps. Their differences between two substrates under one metal beat predicting none, though for electrons only narrowly without the gaps of over 5 eV, but those between two metals on one substrate didn't: they were 0.44 eV off against 0.38, though 70% of those measured at 0.2 eV or more had the right sign. The works were compared with those of 62 pairs, mostly from liquid drops on ceramics or glass and then raised by 28% (the median by which the solid metals' calculated surface energies exceed their liquids' measured surface tensions), and were 0.76 J/m² too high on average, most of all on nitrides, SiC and diamond, and their differences were worse than predicting none (1.04 against 0.54 J/m²). The dipole is unchecked. Where two metals' barriers were calculated to differ by 0.65 eV or more, the measured difference was typically a third of that, so a ranking of metals is the calculation's, and may not hold in real contacts. The 25 electron barriers that were calculated at 0.6 eV or less, with 1.5 eV or more for holes, were 0.5 eV too low on average. About a fifth of the library was added after this comparison: most of its magnets, ordered alloys and semimetals, every crystal of over 24 atoms, and those with Pr, Nd or a noble gas. Eleven electron barriers with those metals, seven of them Cr's, were then 0.77 eV off, or 0.43 without Cr on BN, which was 2.2 eV too low. Three more were stopped unfinished.", "properties": {"electron barrier": {"bar": "missed, with an error in a change of substrate of 0.63 eV, against a bar of 0.40 and 1.31 for predicting no change", "least_change_taken_as_resolved": "0.65 eV"}, "hole barrier": {"bar": "missed, with an error in a change of substrate of 0.80 eV, against a bar of 0.40 and 1.71 for predicting no change", "least_change_taken_as_resolved": "0.8 eV"}}, "failed": {"a barrier's change between two metals on one substrate": "an error of 0.44 eV, against a bar of 0.40 and 0.38 for predicting no change", "work of separation": "an error in a change of 1.04 J/m², against a bar of 0.45 and 0.54 for predicting no change"}}, "known_limit": "Against measurements of liquid metals on crystals with a gap, this method's works of separation did worse than predicting no change. They are those of ideal, clean faces, and can be many times the measured ones, above all on diamond, SiC and nitrides.", "warnings": ["Nothing tests how far the two crystals would react in time, or whether this interface could be grown. Other faces, endings or oxygen contents can give very different values."], "caution": "Some of these results are doubtful; see the notes after them.", "substrate": {"formula": "V2O5", "space_group": "P2_1/m", "lattice_lengths_A": [6.248, 3.549, 6.996], "face": "(001)", "cells_in_the_ending": 1, "outer_planes_before_relaxing": "O, VO at 1.5 Å, O₂ at 2.2 Å, V at 2.8 Å", "on_the_relaxed_bare_face": "each element's outermost atom lies at a depth of 0.0 Å for O and 1.5 Å for V", "hse06_gap_eV": 2.83, "r2scan_rvv10_gap_without_spin_orbit_coupling_eV": 1.75, "spin_orbit_coupling_included": false, "bare_ionisation_energy_eV": 9.77, "bare_electron_affinity_eV": 6.94}, "film": {"formula": "MoTe2", "space_group": "P2_1/m", "lattice_lengths_A": [6.331, 3.497, 14.167], "face": "(001)", "cells_in_the_ending": 1, "outer_planes_before_relaxing": "Te, Te at 0.6 Å, Mo₂ at 2.1 Å", "on_the_relaxed_bare_face": "each element's outermost atom lies at a depth of 0.0 Å for Te and 1.9 Å for Mo", "note": "The lattice lengths are the unstrained crystal's, and the bare levels the strained film's.", "bare_work_function_eV": 4.79}, "fit": "1 cell of MoTe₂(001) on 1 of V₂O₅(001), with [010] along [010], in 22.2 Å² and 54 atoms; the film is strained by +1.5% and −1.3% in the plane and +0.1% along its normal", "values": {"electron_barrier_eV": 0.38, "hole_barrier_eV": 2.45, "work_of_separation_J_per_m2": 0.43, "shortest_distance_across_A": 3.09, "interface_dipole_eV": -2.53}, "standard_errors": {"electron_barrier_eV": 0.2, "hole_barrier_eV": 0.2, "interface_dipole_eV": 0.2}, "definitions": {"electron_barrier_eV": "The substrate's conduction edge less the Fermi level.", "hole_barrier_eV": "The Fermi level less the substrate's valence edge.", "work_of_separation_J_per_m2": "The energy to part the interface into two relaxed slabs, with the film still strained.", "shortest_distance_across_A": "The shortest distance between an atom of the substrate and one of the film.", "interface_dipole_eV": "How far joining raises the film's levels against the substrate's, from where a common vacuum level puts them.", "standard_errors": "Rough allowances for tied endings, a field in a slab, charge in r²SCAN's bands or a semimetal's gap on the k-mesh. They aren't statistical, and leave out the method's own error."}, "search": ["the learned potential PET-MAD, with D3's dispersion, relaxed 32 placings of 2 pairs of endings, and has a work of separation of 0.52 J/m² for this one", "V₂O₅ ends, before relaxing and in one cell of its face, in O, VO at 1.5 Å, O₂ at 2.2 Å, V at 2.8 Å", "MoTe₂ ends, before relaxing and in one cell of its face, in Te, Te at 0.6 Å, Mo₂ at 2.1 Å"], "other_endings": ["in the same DFT with MoTe₂ ending in another arrangement of the same planes, which ranks 0.00 J/m² behind: electron barrier 0.38 eV, hole barrier 2.45 eV, dipole −2.52 eV and work of separation 0.43 J/m², with a bare work function of 4.79 eV for MoTe₂ and Te–O nearest across (its joined cell's furthest atom, of Te, moved 0.62 Å; less sure, for charge in r²SCAN's own bands)", "another pair of endings ties with the first, in this ranking or in the potential's alone, so its values could have come first"], "bonding": "shortest distance across 3.09 Å (Te–O, the film's atom first); contacts within 1.17 times their covalent radii and 0.7 Å of both atoms' shortest: none", "structure": {"cell_A": [[3.549, 0.0, 0.0], [0.0, 6.248, 0.0], [0.0, 0.0, 48.0]], "symbols": "O O V O O V O O V O O V O O O O V O O V O O V O O V O O O O V O O V O O V O O V O O Te Te Mo Mo Te Te Te Te Mo Mo Te Te", "substrate_atoms": 42, "positions_from_the_learned_potential_A": [[2.66, 1.88, 7.09], [2.66, 5.88, 8.47], [2.66, 1.48, 8.6], [0.89, 1.51, 9.21], [2.66, 3.38, 9.34], [2.66, 4.91, 9.89], [0.88, 5.21, 10.36], [2.66, 0.82, 10.84], [0.88, 1.13, 11.28], [0.89, 2.66, 11.81], [2.66, 4.53, 11.98], [0.88, 4.57, 12.59], [0.89, 0.15, 12.71], [2.66, 1.95, 14.08], [0.89, 4.15, 14.09], [2.66, 5.95, 15.47], [2.66, 1.55, 15.61], [0.89, 1.56, 16.21], [2.66, 3.43, 16.36], [2.66, 4.97, 16.89], [0.89, 5.29, 17.37], [2.66, 0.85, 17.81], [0.89, 1.16, 18.28], [0.89, 2.71, 18.81], [2.66, 4.58, 18.97], [0.89, 4.58, 19.57], [0.89, 0.19, 19.71], [2.66, 1.99, 21.08], [0.89, 4.18, 21.09], [2.66, 6.02, 22.48], [2.66, 1.61, 22.59], [0.89, 1.64, 23.22], [2.66, 3.5, 23.36], [2.66, 5.03, 23.89], [0.89, 5.34, 24.36], [2.66, 0.97, 24.85], [0.89, 1.29, 25.24], [0.89, 2.8, 25.83], [2.66, 4.68, 25.96], [0.88, 4.75, 26.54], [0.89, 0.3, 26.71], [0.88, 4.31, 28.07], [0.88, 4.46, 40.91], [2.65, 1.31, 40.34], [2.65, 5.1, 38.96], [0.87, 2.84, 38.75], [0.88, 0.38, 37.41], [2.64, 3.48, 36.81], [2.65, 0.64, 34.02], [0.87, 3.79, 33.36], [0.87, 0.03, 32.06], [2.65, 2.25, 31.83], [2.65, 4.74, 30.56], [0.87, 1.61, 29.87]], "relaxed_positions_A": [[2.66, 1.88, 7.09], [2.66, 5.88, 8.47], [2.66, 1.48, 8.6], [0.89, 1.51, 9.21], [2.66, 3.38, 9.34], [2.66, 4.91, 9.89], [0.88, 5.21, 10.36], [2.66, 0.82, 10.84], [0.88, 1.13, 11.28], [0.89, 2.66, 11.81], [2.66, 4.53, 11.98], [0.88, 4.57, 12.59], [0.89, 0.15, 12.71], [2.66, 1.95, 14.08], [0.89, 4.15, 14.09], [2.66, 5.95, 15.47], [2.66, 1.55, 15.61], [0.89, 1.56, 16.21], [2.66, 3.43, 16.36], [2.66, 4.97, 16.89], [0.89, 5.29, 17.37], [2.66, 0.85, 17.81], [0.89, 1.16, 18.28], [0.89, 2.71, 18.81], [2.66, 4.58, 18.97], [0.89, 4.58, 19.57], [0.89, 0.19, 19.71], [2.66, 1.99, 21.08], [0.89, 4.18, 21.09], [2.66, 6.01, 22.47], [2.66, 1.62, 22.6], [0.89, 1.62, 23.2], [2.66, 3.49, 23.35], [2.66, 5.03, 23.88], [0.89, 5.34, 24.37], [2.66, 0.92, 24.82], [0.89, 1.24, 25.26], [0.89, 2.76, 25.83], [2.66, 4.65, 25.96], [0.88, 4.67, 26.54], [0.89, 0.26, 26.71], [0.88, 4.24, 28.07], [0.88, 4.48, 40.98], [2.65, 1.33, 40.41], [2.65, 5.12, 39.03], [0.87, 2.86, 38.82], [0.88, 0.4, 37.48], [2.64, 3.5, 36.88], [2.65, 0.67, 34.03], [0.87, 3.81, 33.37], [0.87, 0.05, 32.09], [2.65, 2.27, 31.84], [2.65, 4.77, 30.55], [0.87, 1.63, 29.89]], "largest_force_eV_per_A": 0.054}, "notes_on_the_results": {"warnings": ["The Fermi level has reached r²SCAN's own conduction band, whose carriers hold it back, so the barriers are less sure. The edges are read just behind the relaxed atoms.", "MoTe₂ has few states at its Fermi level, which its faces, strain or doping can therefore move, and it's calculated without spin–orbit coupling."]}, "run_times": ["structure search with the learned potential PET-MAD and D3 (54 atoms): 148 s on 16 vCPUs (Intel Xeon).", "r²SCAN+rVV10 potentials and edges of a bulk crystal in our DFT code (14 atoms): 6 s on 16 vCPUs (AMD EPYC).", "HSE06 band edges of a bulk crystal in our DFT code (14 atoms): 11 s on 16 vCPUs (AMD EPYC).", "r²SCAN+rVV10 relaxation of a slab in our DFT code, 5 runs (12 to 54 atoms): 27 to 170 s each on 16 vCPUs (AMD EPYC, Intel Xeon).", "r²SCAN+rVV10 single point of a slab in our DFT code, 5 runs (12 to 54 atoms): 30 to 339 s each on 16 vCPUs (Intel Xeon)."]}